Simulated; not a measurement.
{"formula": "Y6Mg23Sb", "space_group": "Fm-3m", "property": "orbital make-up of the electronic states", "method": {"name": "r²SCAN, with Löwdin's projections of the states", "program": "our DFT code", "known_error": "In our tests on 61 crystals, our DFT code and VASP agreed within 0.05 eV on a centre and 1 point on a share nine times in ten, but another choice of orbitals often changes a share by 10 to 60% of itself, and typically moves a centre by 0.1 eV, or by 0.3 for an early metal's d and 0.7 for a metal's p."}, "notes": ["Our DFT code projects the states on free atoms' orbitals, made orthogonal by Löwdin's method, and our own script averages over energy, so counts and shares are approximate.", "A shell's centre is the mean energy of the middle 80% of its filled states, over all its element's atoms, and its marks are the means around their 10% and 90% points. Its count includes its share of the bonds, so a formally empty shell has one too.", "Energies are from the Fermi level, and states are counted down to −17 eV. A shell may have gaps between its marks, so its centre is a mean and needn't be a level. Weight in a distant band can pull a mark far out, and the centre too.", "Densities of states are of both spins, and are converged to about 5%, except beside narrow peaks and in dips. Those at the Fermi level are averaged over about 0.1 eV, so beside a steep edge they take in its tail.", "The d shell of Y is wide enough to take in part of the neighbours' states, so its weight in the filled states and at the Fermi level can be too high.", "These states are calculated without spin–orbit coupling, which would split Sb 5p."], "caution": "Some of these results are doubtful; see the notes after them.", "structure": {"cell": {"a": 14.349}, "sites": [["Y", "24e", 0.2892, 0, 0], ["Mg", "4a", 0, 0, 0], ["Mg", "24d", 0, 0.25, 0.25], ["Mg", "32f", 0.1219, 0.1219, 0.1219], ["Mg", "32f", 0.3315, 0.3315, 0.3315], ["Sb", "4b", 0.5, 0.5, 0.5]], "relaxed_in": "r²SCAN", "starting_structure": "a guess, made by putting other elements into another crystal's structure, and relaxing or resizing it with learned potentials"}, "values": {"filled_shells": {"Y 4d": {"electrons_per_atom": 2.6, "centre_eV": -1.36, "lower_mark_eV": -3.6, "upper_mark_eV": -0.2}, "Sb 5s": {"electrons_per_atom": 1.5, "centre_eV": -9.71, "lower_mark_eV": -9.7, "upper_mark_eV": -7.8}, "Sb 5p": {"electrons_per_atom": 3.9, "centre_eV": -2.89, "lower_mark_eV": -3.9, "upper_mark_eV": -1.5}}, "states_at_the_fermi_level_per_eV_per_atom": 0.62, "mean_states_per_eV_per_atom_in_ranges_from_the_fermi_level": {"−1.5 to 0 eV": 0.54, "−0.3 to 0 eV": 0.49, "0 to 0.3 eV": 0.58, "0 to 1.5 eV": 0.53}, "shares_at_the_fermi_level_percent": {"Y 4d": 45, "the rest": 55}, "states_at_the_fermi_level_per_eV_per_atom_of_its_element": {"Y 4d": 1.38, "Sb 5s": 0.02, "Sb 5p": 0.07}}, "ground_state": {"method": "r²SCAN", "program": "our DFT code", "energy_above_hull_meV_per_atom": 0, "magnetic_order": "none"}, "notes_on_the_results": {"notes": ["Within 1.5 eV of the Fermi level the density of states, per eV and atom and averaged over about 0.1 eV, is highest (0.65) at the upper end of that range. Within 1.5 eV of the Fermi level it is lowest (0.43) at +0.45 eV.", "The rest of the states lies in shells that aren't named, such as most elements' outer s, or in no orbital, as between the atoms. At the Fermi level it is so large that the named shells are a poor description. Most metals' empty p shells aren't projected on, so their neighbours' counts and shares take in part of that weight."]}, "run_times": {"this_property": ["Our DFT code, r²SCAN single point with density of states (30 atoms, 5×5×5 k-mesh, 8×8×8 k-mesh for the density of states): 56 s on 16 vCPUs (Intel Xeon)."]}}